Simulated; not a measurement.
{"formula": "Y3Pd4In2", "space_group": "C2/m", "property": "plasma frequency and Fermi velocity", "method": {"name": "r²SCAN", "program": "The DFT code and BoltzTraP2 26.3.1", "known_error": "In our tests on 28 metals, its plasma frequencies missed the measured ones by 13% in the median and were mostly too high, most of all in the magnets Fe and FeSn, at 1.7 and 2.6 times the measured."}, "notes": ["BoltzTraP2 interpolated the bands from 2249 irreducible k-points. The sums over the Fermi surface are at 300 K, without spin–orbit coupling. The plasma frequency is Drude's, unscreened. All electrons are taken to have one mean free path λ, which isn't calculated. Correlations that make electrons heavier are left out."], "values": {"plasma_frequency_eV": 3.64, "rms_fermi_velocity_1e5_m_per_s": 4.35, "resistivity_times_mean_free_path_1e-16_ohm_m2": 17.8, "lowest_plasma_frequency_eV": 2.71, "highest_plasma_frequency_eV": 4.56, "resistivity_times_mean_free_path_along_best_axis_1e-16_ohm_m2": 12.8, "resistivity_times_mean_free_path_along_worst_axis_1e-16_ohm_m2": 27.7}, "structure": {"cell": {"a": 9.621, "b": 4.508, "c": 8.946, "beta": 92.95}, "sites": [["Y", "2a", 0, 0, 0], ["Y", "4i", 0.3689, 0, 0.6095], ["Pd", "4i", 0.0777, 0, 0.6308], ["Pd", "4i", 0.2926, 0, 0.9105], ["In", "4i", 0.3279, 0, 0.2152]], "relaxed_in": "r²SCAN", "starting_structure": "a guess, made by putting other elements into a known structure and scaling its cell"}, "ground_state": {"method": "r²SCAN", "program": "dft", "energy_above_hull_meV_per_atom": 74, "magnetic_order": "none"}, "notes_on_the_results": {"notes": ["The plasma frequency is 4.56 eV along b, 3.41 normal to the ab plane and 2.71 along a, with a root mean square of 3.64. On their own k-mesh, these sums have 0.58 states per eV and atom at the Fermi level.", "The resistivity times λ is 12.8 × 10⁻¹⁶ Ω m² along b, 18.4 at 3° from the normal to the ab plane and 27.7 at 3° from a, with a harmonic mean of 17.8."]}, "run_times": {"this_property": ["r²SCAN single point with band energies, 8 runs (9 atoms, 240 k-points): from 11 s (bands at 116 k-points) to 32 s (bands at 1,125 k-points) on 16 vCPUs, summing to 2.8 min.", "BoltzTraP2, band interpolation and Boltzmann transport, 4 runs (9 atoms, 7 bands): from 4 s (116 irreducible k-points) to 29 s (2,249 irreducible k-points) on 4 vCPUs (AMD EPYC), summing to 46 s.", "Together these used 48 vCPU-minutes."]}}